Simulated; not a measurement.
{"formula": "La7Fe4C9", "space_group": "C2/m", "property": "orbital make-up of the electronic states", "method": {"name": "r²SCAN, with Löwdin's projections of the states", "program": "our DFT code", "known_error": "In our tests on 61 crystals, our DFT code and VASP agreed within 0.05 eV on a centre and 1 point on a share nine times in ten, but another choice of orbitals often changes a share by 10 to 60% of itself, and typically moves a centre by 0.1 eV, or by 0.3 for an early metal's d and 0.7 for a metal's p."}, "notes": ["Our DFT code projects the states on free atoms' orbitals, made orthogonal by Löwdin's method, and our own script averages over energy, so counts and shares are approximate.", "A shell's centre is the mean energy of the middle 80% of its filled states, over all its element's atoms, and its marks are the means around their 10% and 90% points. Its count includes its share of the bonds, so a formally empty shell has one too.", "Energies are from the Fermi level, and states are counted down to −12 eV, or −17 for La 5d and C 2p. A shell may have gaps between its marks, so its centre is a mean and needn't be a level. Weight in a distant band can pull a mark far out, and the centre too.", "Densities of states are of both spins, and are converged to about 5%, except beside narrow peaks and in dips. Those at the Fermi level are averaged over about 0.1 eV, so beside a steep edge they take in its tail.", "The rest of the states lies in shells that aren't named, such as most elements' outer s, or in no orbital, as between the atoms. Most metals' empty p shells aren't projected on, so their neighbours' counts and shares take in part of that weight.", "The d shell of La is wide enough to take in part of the neighbours' states, so its weight in the filled states and at the Fermi level can be too high.", "The f shell of La is empty in the free atom, so its count is mixed in from other states, and its weight in the filled states and at the Fermi level depends much on the projection.", "The remaining notes are on the crystal's structure and ground state.", "r²SCAN can give a metal moments that are too large, or that the real one lacks, and can choose the wrong order."], "structure": {"cell": {"a": 11.75, "b": 5.408, "c": 11.55, "beta": 111.55}, "sites": [["La", "2a", 0, 0, 0], ["La", "4i", 0.1376, 0, 0.3169], ["La", "4i", 0.1475, 0, 0.6175], ["La", "4i", 0.3645, 0, 0.1499], ["Fe", "4i", 0.3706, 0, 0.8564], ["Fe", "4i", 0.4419, 0, 0.5712], ["C", "2b", 0, 0.5, 0], ["C", "4i", 0.1003, 0, 0.8325], ["C", "4i", 0.2203, 0, 0.862], ["C", "4i", 0.3913, 0, 0.3929], ["C", "4i", 0.395, 0, 0.709]], "relaxed_in": "r²SCAN", "starting_structure": "a guess, made by putting other elements into another crystal's structure, and relaxing or resizing it with learned potentials"}, "values": {"filled_shells": {"La 5d": {"electrons_per_atom": 2.0, "centre_eV": -2.74, "lower_mark_eV": -8.3, "upper_mark_eV": -0.6}, "La 4f": {"electrons_per_atom": 0.2, "centre_eV": -2.13, "lower_mark_eV": -5.9, "upper_mark_eV": -0.5}, "Fe 3d": {"electrons_per_atom": 6.7, "centre_eV": -2.62, "lower_mark_eV": -5.1, "upper_mark_eV": -1.1}, "C 2p": {"electrons_per_atom": 3.1, "centre_eV": -3.79, "lower_mark_eV": -6.9, "upper_mark_eV": -1.5}}, "states_at_the_fermi_level_per_eV_per_atom": 0.22, "mean_states_per_eV_per_atom_in_ranges_from_the_fermi_level": {"−1.5 to 0 eV": 0.53, "−0.3 to 0 eV": 0.25, "0 to 0.3 eV": 0.28, "0 to 1.5 eV": 0.69}, "shares_at_the_fermi_level_percent": {"La 5d": 49, "Fe 3d": 24, "C 2p": 12, "La 4f": 6, "the rest": 9}, "states_at_the_fermi_level_per_eV_per_atom_of_its_element": {"La 5d": 0.31, "La 4f": 0.041, "Fe 3d": 0.26, "C 2p": 0.06}}, "ground_state": {"method": "r²SCAN", "program": "our DFT code", "energy_above_hull_meV_per_atom": 0, "magnetic_order": "antiferromagnetic"}, "notes_on_the_results": {"notes": ["Within 1.5 eV of the Fermi level the density of states, per eV and atom and averaged over about 0.1 eV, is highest (1.19) at the lower end of that range. Within 1.5 eV of the Fermi level it is lowest (0.21) at +0.10 eV."]}, "run_times": {"this_property": ["Our DFT code, r²SCAN single point with density of states (20 atoms, 8×8×8 k-mesh, 14×14×14 k-mesh for the density of states, spin-polarised): 19 min on 16 vCPUs (AMD EPYC)."]}}